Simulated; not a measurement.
{"title": "Ordered monolayers of R–NH₂ (R = octadecyl) on bare β-Ga₂O₃(010), rebuilt into ridges", "method": "Plane-wave PAW DFT in VASP 6.6.1, at 0 K with no vibrations. rev-vdW-DF2 relaxed the structures, and r²SCAN+rVV10, optB88-vdW and BEEF-vdW are single points on those. The three vdW-DFs use VASP's recommended PAW datasets at 500 eV, and r²SCAN+rVV10 harder ones at 600 eV. The single points have real-space projectors, a dipole correction and on a metal a finer mesh of k-points than the relaxations. Smearing is Gaussian, of 0.15 eV on a metal and otherwise 0.03, and energies are extrapolated to none. At each density, rigid molecules with extended chains were packed from random starts, the learned potential PET-MAD-S with D3 relaxed and varied the best of those, and DFT relaxed the lowest few. The free molecule is the lowest of up to four conformers, with its chain extended. A second search on the potential began from the lowest arrangements of the heads and their protons that it had found with ethyl tails.", "known_errors": "This kind of calculation missed our marks against measured monolayers, each of which was compared at its measured density, or else at the one with the lowest energy per molecule. For 33 layers the change of work function was off by 0.5 to 0.6 eV (69 to 87%, by the functional), mostly too negative, which is about as poor as guessing one value. Only 8 of those were measured from a clean face, and there rev-vdW-DF2 was off by 0.4 eV (56%). The tilts of 22 were off by 23° (109%), mostly too large. The thicknesses of 13 were off by 18%, and the densities of 18 by 19%, both mostly too small. The energies are unchecked. A second, harder search of 55 random layers found a packing over 0.1 eV lower for 3 of them, by up to 0.3 eV (16%). It moved their changes of work function, which depend strongly on the packing, by about 0.14 eV (12%) on average, and by up to 1.6 eV. Finer k-points moved 16 layers' energies by at most 0.02 eV (0.3% on average). The layer is a perfect crystal with at most three molecules in its cell, on a perfect face. So small a cell can space the heads unevenly, which overstates a layer's crowding. A real layer has disordered chains, domains and pinholes, and may rebuild the face, as thiolates do on Cu, Ag and Au by binding adatoms. The search started from the stated form of the head, with acidic protons free to move, so another form may be lower. No barrier to forming the layer, or to its falling apart, was calculated. The energies leave out the entropy that a gas loses on binding, and any solvent, so they don't by themselves say which density forms. ", "face": {"name": "bare β-Ga₂O₃(010), rebuilt into ridges", "made": "The slab was cut from the bulk crystal, with 6 planes, of which the lowest 2 are held. Its back is bare and relaxed. A wide search with a learned potential then found this form, in which a quarter of the top plane's Ga, each with two O, have moved on top of the rest, in rows, so that no Ga on that side has only three O. In rev-vdW-DF2, in our DFT code and a larger cell, it's 0.9 eV per nm² lower than the relaxed cut. It keeps the lattice constants of r²SCAN+rVV10, and was relaxed again in each layer's own cell.", "caveat": "A layer may bind the face as it was cut so much more strongly as to undo this form, which the search didn't try."}, "molecule": {"formula": "C₁₈H₃₉N", "smiles": "NCCCCCCCCCCCCCCCCCC", "R": "octadecyl"}, "equation": "R–NH₂ → RNH₂*", "notation": "* marks what is on the face, and a negative energy is downhill from the clean face and the gas. A tilt is from the face's normal, and the thickness runs from the clean face's highest atom to each molecule's highest, both other than H, and is averaged over the cell's molecules. The change of work function is that of the vacuum level over the face, against that under the slab. It leaves out band bending.", "layers": [{"molecules_per_nm²": 4.37, "area_per_molecule_Å²": 22.9, "molecules_in_the_cell": 3, "k_points": "2×3", "energy_of_the_equation_per_molecule_eV": {"rev-vdW-DF2": -2.58, "r²SCAN+rVV10": -2.7, "optB88-vdW": -3.27, "BEEF-vdW": -2.11}, "energy_per_area_in_rev-vdW-DF2_eV_per_nm²": -11.3, "change_of_work_function_eV": {"rev-vdW-DF2": -2.78, "r²SCAN+rVV10": -2.82, "optB88-vdW": -2.79, "BEEF-vdW": -2.78}, "tilt_of_each_tail_degrees": [37, 38, 36], "thickness_Å": 18.5, "gauche_bonds_within_the_cell's_tails": 0, "each_molecule's_bonds_to_the_face_Å": ["N–Ga 2.13", "N–Ga 2.13", "N–Ga 2.18"], "packings_relaxed_with_the_potential": 240, "DFT's_other_packings_above_it_eV_per_molecule": [0.02, 0.17]}, {"molecules_per_nm²": 2.91, "area_per_molecule_Å²": 34.4, "molecules_in_the_cell": 2, "k_points": "2×3", "energy_of_the_equation_per_molecule_eV": {"rev-vdW-DF2": -2.86, "r²SCAN+rVV10": -3.06, "optB88-vdW": -3.53, "BEEF-vdW": -2.3}, "energy_per_area_in_rev-vdW-DF2_eV_per_nm²": -8.3, "change_of_work_function_eV": {"rev-vdW-DF2": -2.18, "r²SCAN+rVV10": -2.21, "optB88-vdW": -2.18, "BEEF-vdW": -2.18}, "tilt_of_each_tail_degrees": [58, 59], "thickness_Å": 12.5, "gauche_bonds_within_the_cell's_tails": 0, "each_molecule's_bonds_to_the_face_Å": ["N–Ga 2.07", "N–Ga 2.12"], "packings_relaxed_with_the_potential": 240, "DFT's_other_packings_above_it_eV_per_molecule": [0.02, 0.07]}, {"molecules_per_nm²": 1.46, "area_per_molecule_Å²": 68.7, "molecules_in_the_cell": 1, "k_points": "2×3", "energy_of_the_equation_per_molecule_eV": {"rev-vdW-DF2": -3.19, "r²SCAN+rVV10": -3.49, "optB88-vdW": -3.85, "BEEF-vdW": -2.65}, "energy_per_area_in_rev-vdW-DF2_eV_per_nm²": -4.6, "change_of_work_function_eV": {"rev-vdW-DF2": -1.82, "r²SCAN+rVV10": -1.85, "optB88-vdW": -1.82, "BEEF-vdW": -1.82}, "tilt_of_each_tail_degrees": [75], "thickness_Å": 6.3, "gauche_bonds_within_the_cell's_tails": 0, "each_molecule's_bonds_to_the_face_Å": ["N–Ga 2.04"], "packings_relaxed_with_the_potential": 240, "DFT's_other_packings_above_it_eV_per_molecule": [0.08, 0.1]}], "between_the_densities": {"molecules_per_nm²_with_the_lowest_energy_per_molecule": {"rev-vdW-DF2": 1.46, "r²SCAN+rVV10": 1.46, "optB88-vdW": 1.46, "BEEF-vdW": 1.46}, "one_density_is_within_0.05_eV_of_the_lowest_in_every_method": true, "energy_of_each_added_molecule_eV": {"from 1.46 to 2.91 per nm²": {"rev-vdW-DF2": -2.5, "r²SCAN+rVV10": -2.6, "optB88-vdW": -3.2, "BEEF-vdW": -2.0}, "from 2.91 to 4.37 per nm²": {"rev-vdW-DF2": -2.0, "r²SCAN+rVV10": -2.0, "optB88-vdW": -2.7, "BEEF-vdW": -1.7}}, "note": "An added molecule's energy is a small difference between two layers, which magnifies their errors several times."}, "structure_of_one_layer": {"molecules_per_nm²": 4.37, "cell_Å": [[2.884, 11.854, 0.0], [-5.797, 0.0, 0.0], [0.0, 0.0, 54.0]], "atoms_Å": ["Ga -2.88 7.38 1.37 held", "Ga -0.05 4.48 1.37 held", "Ga 1.46 10.06 1.40 held", "Ga -4.38 1.80 1.40 held", "O -1.26 7.88 1.00 held", "O -1.66 3.98 1.00 held", "O 1.37 8.22 1.04 held", "O -4.30 3.64 1.04 held", "O -4.34 0.07 1.01 held", "O 1.42 11.79 1.01 held", "Ga -1.46 0.98 2.49 held", "Ga -1.47 10.88 2.49 held", "Ga -2.79 4.06 2.47 held", "Ga -0.13 7.80 2.47 held", "O 0.07 2.01 2.72 held", "O -2.99 9.85 2.72 held", "O -2.98 2.07 2.68 held", "O 0.05 9.79 2.68 held", "O 0.10 5.85 2.57 held", "O -3.03 6.01 2.57 held", "Ga -2.93 6.94 4.22", "Ga 0.00 4.92 4.22", "Ga 1.53 9.94 4.22", "Ga -4.45 1.91 4.22", "O -1.30 7.78 4.12", "O -1.64 4.08 4.12", "O 1.29 7.96 4.16", "O -4.22 3.90 4.16", "O -1.44 11.83 4.16", "O -1.49 0.02 4.13", "Ga -1.45 1.05 5.67", "Ga -1.47 10.82 5.74", "Ga -2.78 4.07 5.71", "Ga -0.18 7.79 5.72", "O 0.12 1.99 5.71", "O -3.03 2.06 5.66", "O 0.10 9.79 5.67", "O 0.03 5.88 5.78", "O -2.97 5.99 5.80", "Ga -2.88 7.01 7.37", "Ga -0.08 4.86 7.36", "Ga 1.43 9.97 7.12", "Ga -4.39 1.87 7.11", "O -1.31 8.01 7.29", "O -1.65 3.85 7.28", "O -1.40 11.81 7.31", "Ga -3.00 3.86 8.87", "Ga -2.74 0.10 8.59", "Ga -1.45 5.91 9.89", "Ga -0.03 8.10 8.92", "O -4.31 3.81 7.29", "O 0.05 6.01 8.77", "O -3.00 5.85 8.79", "O 1.35 8.06 7.34", "O -3.05 9.87 5.73", "O -1.41 0.05 7.22", "O -3.45 1.85 8.79", "O -1.65 4.08 10.24", "O 0.43 10.07 8.78", "O -1.32 7.72 10.27", "N -1.21 0.64 9.98", "C -1.22 0.13 11.38", "C 0.17 -0.12 11.94", "C 0.14 -0.46 13.43", "C 1.50 -0.87 14.00", "C 1.45 -1.16 15.50", "C 2.79 -1.64 16.06", "C 2.76 -1.93 17.56", "C 4.10 -2.43 18.11", "C 4.08 -2.72 19.61", "C 5.43 -3.20 20.15", "C 5.42 -3.50 21.65", "C 6.77 -3.97 22.18", "C 6.76 -4.29 23.68", "C 8.12 -4.76 24.22", "C 8.10 -5.06 25.71", "C 9.45 -5.54 26.26", "C 9.43 -5.82 27.76", "C 10.78 -6.30 28.29", "H -1.18 1.67 9.97", "H -0.38 0.30 9.48", "H -1.81 -0.80 11.40", "H -1.76 0.88 11.99", "H 0.64 -0.95 11.38", "H 0.80 0.77 11.78", "H -0.59 -1.27 13.61", "H -0.24 0.42 13.99", "H 2.24 -0.08 13.80", "H 1.86 -1.77 13.46", "H 0.68 -1.92 15.71", "H 1.13 -0.25 16.04", "H 3.57 -0.89 15.85", "H 3.10 -2.56 15.52", "H 1.98 -2.68 17.78", "H 2.46 -1.02 18.11", "H 4.40 -3.34 17.56", "H 4.88 -1.67 17.89", "H 3.77 -1.81 20.16", "H 3.31 -3.48 19.83", "H 5.74 -4.11 19.60", "H 6.20 -2.44 19.93", "H 5.11 -2.60 22.20", "H 4.65 -4.27 21.86", "H 7.54 -3.20 21.98", "H 7.09 -4.88 21.62", "H 6.00 -5.06 23.89", "H 6.44 -3.39 24.24", "H 8.88 -3.99 24.00", "H 8.43 -5.66 23.66", "H 7.78 -4.16 26.27", "H 7.33 -5.83 25.92", "H 10.22 -4.78 26.03", "H 9.75 -6.46 25.72", "H 9.13 -4.90 28.30", "H 8.65 -6.57 27.99", "H 11.57 -5.55 28.11", "H 11.09 -7.23 27.79", "H 10.75 -6.50 29.38", "N 1.55 7.90 10.35", "C 1.30 8.05 11.81", "C 2.56 7.72 12.62", "C 2.39 7.48 14.12", "C 3.70 6.93 14.70", "C 3.67 6.60 16.19", "C 5.01 6.07 16.70", "C 5.03 5.75 18.20", "C 6.39 5.27 18.71", "C 6.40 4.95 20.20", "C 7.76 4.49 20.72", "C 7.77 4.17 22.22", "C 9.13 3.71 22.74", "C 9.12 3.38 24.23", "C 10.47 2.92 24.77", "C 10.46 2.62 26.27", "C 11.80 2.15 26.82", "C 11.78 1.90 28.33", "C 13.12 1.42 28.89", "H 2.44 8.38 10.12", "H 1.78 6.91 10.13", "H 0.45 7.40 12.08", "H 0.96 9.08 12.00", "H 3.01 6.81 12.19", "H 3.33 8.50 12.44", "H 1.57 6.75 14.30", "H 2.10 8.41 14.64", "H 4.51 7.66 14.51", "H 3.98 6.02 14.14", "H 2.88 5.86 16.39", "H 3.40 7.51 16.77", "H 5.80 6.81 16.49", "H 5.29 5.16 16.13", "H 4.26 4.98 18.42", "H 4.72 6.65 18.77", "H 6.69 4.36 18.14", "H 7.15 6.04 18.49", "H 6.08 5.85 20.77", "H 5.64 4.17 20.42", "H 8.09 3.60 20.15", "H 8.51 5.28 20.52", "H 7.43 5.06 22.78", "H 7.01 3.38 22.42", "H 9.88 4.50 22.54", "H 9.46 2.82 22.17", "H 8.36 2.60 24.43", "H 8.79 4.28 24.80", "H 11.24 3.69 24.56", "H 10.80 2.01 24.22", "H 10.14 3.53 26.82", "H 9.68 1.86 26.48", "H 12.58 2.89 26.59", "H 12.10 1.21 26.31", "H 11.48 2.83 28.85", "H 10.99 1.16 28.57", "H 13.92 2.15 28.69", "H 13.42 0.46 28.43", "H 13.07 1.26 29.98", "N -4.54 3.68 10.40", "C -4.50 4.60 11.55", "C -4.82 3.97 12.91", "C -3.63 3.21 13.49", "C -3.76 2.88 14.97", "C -2.45 2.36 15.56", "C -2.50 2.10 17.07", "C -1.15 1.64 17.63", "C -1.17 1.37 19.14", "C 0.18 0.92 19.68", "C 0.16 0.61 21.18", "C 1.52 0.16 21.72", "C 1.50 -0.17 23.21", "C 2.86 -0.63 23.74", "C 2.85 -0.95 25.24", "C 4.21 -1.42 25.76", "C 4.22 -1.70 27.27", "C 5.58 -2.18 27.78", "C 5.60 -2.41 29.29", "H -4.27 2.73 10.69", "H -5.53 3.63 10.09", "H -5.21 5.42 11.33", "H -3.49 5.03 11.60", "H -5.09 4.79 13.61", "H -5.72 3.33 12.82", "H -2.72 3.84 13.35", "H -3.44 2.29 12.91", "H -4.57 2.14 15.13", "H -4.06 3.79 15.52", "H -1.65 3.09 15.35", "H -2.15 1.42 15.04", "H -3.27 1.34 17.29", "H -2.82 3.03 17.59", "H -0.39 2.41 17.41", "H -0.83 0.73 17.10", "H -1.50 2.29 19.67", "H -1.94 0.60 19.36", "H 0.51 0.02 19.13", "H 0.94 1.70 19.47", "H -0.17 1.51 21.73", "H -0.59 -0.17 21.38", "H 1.85 -0.74 21.15", "H 2.28 0.94 21.52", "H 0.74 -0.95 23.41", "H 1.17 0.73 23.78", "H 3.62 0.15 23.54", "H 3.18 -1.53 23.18", "H 2.09 -1.72 25.45", "H 2.53 -0.05 25.80", "H 4.51 -2.33 25.22", "H 4.97 -0.65 25.53", "H 3.45 -2.45 27.51", "H 3.93 -0.78 27.81", "H 5.85 -3.11 27.25", "H 6.35 -1.44 27.50", "H 4.86 -3.17 29.58", "H 5.37 -1.49 29.83", "H 6.59 -2.77 29.63"]}, "run_times": ["rev-vdW-DF2 relaxation of a molecule in VASP, with the learned potential PET-MAD-S choosing the steps, 2 runs (58 atoms): 467 to 495 s each on 32 vCPUs (AMD EPYC).", "single points of a molecule in VASP, in rev-vdW-DF2, optB88-vdW, BEEF-vdW (58 atoms): 461 s on 32 vCPUs (AMD EPYC).", "single points of a molecule in VASP, in r²SCAN+rVV10 (58 atoms): 605 s on 32 vCPUs (AMD EPYC).", "search over packings with the learned potential PET-MAD-S and D3, 36 runs (80 to 234 atoms): 244 to 2,421 s each on 32 vCPUs (AMD EPYC, Intel Xeon).", "rev-vdW-DF2 relaxation in VASP, with the learned potential PET-MAD-S choosing the steps, 13 runs (60 to 234 atoms): 585 to 5,219 s each on 32 vCPUs (AMD EPYC, Intel Xeon).", "single points in VASP, in rev-vdW-DF2, optB88-vdW, BEEF-vdW, 4 runs (60 to 234 atoms): 1,374 to 2,211 s each on 32 vCPUs (AMD EPYC, Intel Xeon).", "single points in VASP, in r²SCAN+rVV10, 4 runs (60 to 234 atoms): 4,056 to 9,395 s each on 32 vCPUs (AMD EPYC, Intel Xeon).", "single points in VASP, in rev-vdW-DF2, with spin, 3 runs (118 to 234 atoms): 1,116 to 2,232 s each on 32 vCPUs (AMD EPYC, Intel Xeon).", "search over packings with the learned potential PET-MAD-S and D3, 18 runs (70 to 118 atoms): 239 to 960 s each on 16 vCPUs (AMD EPYC, Intel Xeon)."]}